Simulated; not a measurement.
{"material": "R-3m Sr₃P₂O₈(01-12) on Ia-3 Lu₂O₃(110)", "family": "junctions of semiconductors and insulators", "design": {"substrate": "Lu2O3", "film": "Sr3P2O8", "fit": 1}, "method": "One abrupt interface between two stoichiometric slabs in vacuum, at 0 K, with the film strained to the substrate. Indices are on the axes of each space group's standard setting. Each crystal was relaxed beforehand in r²SCAN+rVV10 in VASP. The learned potential PET-MAD ranked its faces and endings, and with D3 chose the arrangement, and but for magnetic metals and some other magnets set the film's thinning and inner displacements and each slab's far face, which DFT holds as they are. r²SCAN+rVV10 in our DFT code (PAW, 480 eV, dipole correction) relaxed up to 6 Å on each side of the interface, and the same atoms of each slab alone, for up to three pairs of endings. The values are those of the pair with the highest work of separation less the cost of its two cuts, which is the potential's less what the bare slabs gain in DFT. Band edges are those of the unstrained bulk crystals in HSE06, plus any spin–orbit shift from r²SCAN in VASP, lined up by the atoms' potentials in each slab's middle, and followed to the interface along any field there.", "check_against_measurements": {"summary": "The valence offsets were compared with published measurements on 103 pairs, whatever face was measured, and the conduction offsets on 40, many of them derived from measured gaps. They were 0.91 and 0.93 eV off (root mean square). Half of the valence offsets were within 0.38 eV, but 19 missed by over 1 eV, and the worst by 3.9 eV. Sorted afterwards, those with a face that is said to be made neutral by a partly filled plane, or with a warning of a field, did no better than predicting no change, and those with a gap of over 6 eV were about 1.2 eV off. The work and the dipole are unchecked. About a fifth of the library was added after this comparison: most of its magnets, ordered alloys and semimetals, every crystal of over 24 atoms, and those with Pr, Nd or a noble gas.", "properties": {"valence offset": {"bar": "missed, with a mean error in a change of 0.92 eV, against a bar of 0.35 and 1.76 for predicting no change", "least_change_taken_as_resolved": "0.95 eV"}, "conduction offset": {"bar": "missed, with a mean error in a change of 0.70 eV, against a bar of 0.35 and 1.42 for predicting no change", "least_change_taken_as_resolved": "0.95 eV"}}}, "warnings": ["The 4f electrons of Lu are held in the core, as for a trivalent atom, by pslibrary's PAW files with an added f projector that was set by agreement with VASP.", "Only those faces of Lu₂O₃ that have small cells were tried, so it may have one of lower energy.", "Nothing tests how far the two crystals would react in time, or whether this interface could be grown. Other faces, endings or oxygen contents can give very different values."], "caution": "Some of these results are doubtful; see the notes after them.", "substrate": {"formula": "Lu2O3", "space_group": "Ia-3", "face": "(110)", "cells_in_the_ending": 1, "outer_planes_before_relaxing": "Lu₃O₃, LuO₃ at 0.4 Å, LuO₃ at 1.8 Å, Lu₃O₂ at 2.2 Å", "on_the_relaxed_bare_face": "each element's outermost atom lies at a depth of 0.0 Å for O and 0.1 Å for Lu", "hse06_gap_eV": 5.72, "r2scan_rvv10_gap_without_spin_orbit_coupling_eV": 4.64, "spin_orbit_coupling_included": true, "bare_ionisation_energy_eV": 6.0, "bare_electron_affinity_eV": 0.29}, "film": {"formula": "Sr3P2O8", "space_group": "R-3m", "face": "(01-12)", "cells_in_the_ending": 1, "outer_planes_before_relaxing": "SrO, O at 0.4 Å, P at 1.1 Å, SrO₄ at 1.9 Å", "on_the_relaxed_bare_face": "each element's outermost atom lies at a depth of 0.0 Å for O, 0.5 Å for Sr and 1.1 Å for P", "note": "The lattice lengths are the unstrained crystal's, and the bare levels the strained film's.", "hse06_gap_eV": 7.53, "r2scan_rvv10_gap_without_spin_orbit_coupling_eV": 6.48, "spin_orbit_coupling_included": true, "bare_ionisation_energy_eV": 6.88, "bare_electron_affinity_eV": -0.65}, "fit": "2 cells of Sr₃P₂O₈(01-12) on 1 of Lu₂O₃(110), with [2-201] along [1-1-1], in 74.1 Å² and 230 atoms; the film is strained by −0.4% and −4.5% in the plane and +2.0% along its normal", "values": {"valence_offset_eV": -1.02, "conduction_offset_eV": 0.8, "work_of_separation_J_per_m2": 1.61, "shortest_distance_across_A": 2.12, "interface_dipole_eV": -0.14, "alignment": "straddling (type I), with the lower conduction edge in Lu₂O₃ and the higher valence edge in Lu₂O₃"}, "standard_errors": {"work_of_separation_J_per_m2": 0.02, "valence_offset_eV": 0.04, "conduction_offset_eV": 0.04, "interface_dipole_eV": 0.07, "shortest_distance_across_A": 0.02}, "definitions": {"valence_offset_eV": "The film's valence edge less the substrate's.", "conduction_offset_eV": "The film's conduction edge less the substrate's.", "work_of_separation_J_per_m2": "The energy to part the interface into two relaxed slabs, with the film still strained.", "shortest_distance_across_A": "The shortest distance between an atom of the substrate and one of the film.", "interface_dipole_eV": "How far joining raises the film's levels against the substrate's, from where a common vacuum level puts them.", "standard_errors": "Rough allowances for tied endings, a field in a slab, charge in r²SCAN's bands or a semimetal's gap on the k-mesh. They aren't statistical, and leave out the method's own error."}, "search": ["the learned potential PET-MAD, with D3's dispersion, relaxed 64 placings of 2 pairs of endings, and has a work of separation of 1.66 J/m² for this one", "Lu₂O₃ ends, before relaxing and in one cell of its face, in Lu₃O₃, LuO₃ at 0.4 Å, LuO₃ at 1.8 Å, Lu₃O₂ at 2.2 Å", "Sr₃P₂O₈ ends, before relaxing and in one cell of its face, in SrO, O at 0.4 Å, P at 1.1 Å, SrO₄ at 1.9 Å"], "other_endings": ["in the same DFT with Lu₂O₃ ending in LuO₃, Lu₃O₂ at 0.4 Å, O at 0.6 Å, Lu₃O₃ at 2.0 Å, which ranks 0.03 J/m² behind: valence offset −0.95 eV, conduction offset +0.87 eV, dipole −0.28 eV and work of separation 1.57 J/m², with a bare ionisation energy of 6.21 eV for Lu₂O₃ and O–Lu nearest across (its joined cell's furthest atom, of O, moved 0.79 Å)", "another pair of endings ties with the first, in this ranking or in the potential's alone, so its values could have come first"], "bonding": "shortest distance across 2.12 Å (O–Lu, the film's atom first); contacts within 1.17 times their covalent radii and 0.7 Å of both atoms' shortest: O–Lu 5.4 per nm² at 2.12–2.28 Å, Sr–O 6.7 per nm² at 2.50–2.99 Å", "structure": {"cell_A": [[8.868, 0.0, 0.0], [-2.956, 8.36, 0.0], [0.0, 0.0, 53.76]], "symbols": "O Lu O O Lu Lu O O Lu O Lu O O O Lu Lu O O O Lu O Lu O O Lu Lu O O Lu O Lu O O O Lu Lu O O O Lu O Lu O O Lu Lu O O Lu O Lu O O O Lu Lu O O O Lu O Lu O O Lu Lu O O Lu O Lu O O O Lu Lu O O O Lu O Lu O O Lu Lu O O Lu O Lu O O O Lu Lu O O O Lu O Sr O P O O Sr O O P O Sr O O Sr O P O O Sr O O P O Sr O O Sr O P O O Sr O O P O Sr O O Sr O P O O Sr O O P O Sr O O Sr O P O O Sr O O P O Sr O O Sr O P O O Sr O O P O Sr O O Sr O P O O Sr O O P O Sr O O Sr O P O O Sr O O P O Sr O O Sr O P O O Sr O O P O Sr O O Sr O P O O Sr O O P O Sr O", "substrate_atoms": 100, "positions_from_the_learned_potential_A": [[0.83, 4.13, 7.08], [4.18, 0.21, 7.31], [3.72, 2.29, 7.16], [6.44, 5.72, 7.3], [1.49, 2.15, 7.48], [4.46, 6.32, 7.52], [2.37, 6.75, 7.32], [8.2, 1.87, 7.67], [-1.2, 4.03, 7.66], [2.19, 0.01, 7.7], [1.67, 5.17, 8.75], [5.08, 7.59, 9.03], [5.08, 0.77, 9.09], [3.91, 5.05, 9.06], [4.25, 2.89, 9.17], [-1.66, 7.02, 9.08], [6.37, 3.28, 9.33], [2.0, 3.0, 9.36], [-0.44, 5.22, 9.32], [7.23, 1.23, 9.43], [-0.72, 8.26, 10.68], [4.23, 6.41, 10.81], [1.97, 6.21, 10.76], [-0.43, 2.23, 10.95], [-1.47, 4.19, 11.03], [1.47, 8.36, 11.04], [6.36, 6.13, 11.1], [3.94, 2.16, 11.26], [1.69, 1.96, 11.25], [6.63, 0.07, 11.37], [-1.28, 7.18, 12.61], [6.36, 3.13, 12.69], [3.93, 5.41, 12.7], [-0.45, 5.08, 12.77], [1.67, 5.5, 12.85], [7.59, 1.32, 12.85], [1.98, 3.36, 12.93], [0.83, 7.59, 13.01], [0.83, 0.77, 13.02], [4.24, 3.27, 13.09], [3.79, 8.36, 14.34], [7.19, 4.32, 14.42], [-2.25, 6.5, 14.43], [3.66, 1.77, 14.58], [4.43, 6.27, 14.66], [1.48, 2.09, 14.66], [-0.7, 2.41, 14.75], [2.25, 6.04, 14.9], [1.67, 8.22, 14.9], [5.08, 4.18, 14.98], [7.59, 0.91, 16.23], [2.12, 3.41, 16.31], [-0.83, 4.95, 16.32], [0.97, 0.82, 16.39], [-1.67, 7.04, 16.47], [4.24, 2.86, 16.47], [0.45, 7.46, 16.55], [4.94, 7.13, 16.63], [5.46, 1.05, 16.64], [1.28, 5.36, 16.71], [5.21, 4.09, 17.96], [1.28, 2.23, 18.04], [7.9, 2.05, 18.05], [2.51, 6.41, 18.2], [4.43, -0.0, 18.28], [-1.48, 4.18, 18.28], [3.4, 1.95, 18.37], [-1.98, 6.31, 18.52], [4.63, 6.13, 18.52], [0.7, 4.27, 18.6], [4.62, 2.99, 19.92], [0.44, 7.32, 19.97], [1.0, 1.2, 19.93], [5.46, 0.88, 20.07], [7.59, 1.31, 20.06], [1.67, 5.51, 20.1], [4.94, 7.53, 20.16], [6.74, 3.43, 20.28], [3.76, 4.93, 20.22], [-1.69, 7.44, 20.35], [0.83, 4.14, 21.57], [4.22, 0.11, 21.77], [3.69, 2.26, 21.76], [6.61, 5.95, 21.87], [1.5, 2.06, 21.97], [4.42, 6.22, 21.96], [2.25, 6.59, 22.01], [8.17, 1.83, 22.08], [-1.32, 4.06, 22.23], [-0.86, 8.32, 22.36], [1.72, 4.96, 23.4], [5.0, 7.49, 23.63], [5.04, 0.63, 23.8], [3.87, 4.78, 23.35], [4.22, 2.83, 23.92], [-1.74, 7.03, 23.76], [6.44, 3.15, 23.84], [1.82, 2.84, 23.94], [-0.4, 5.34, 23.9], [7.1, 1.09, 23.68], [1.57, 5.47, 46.68], [0.57, 2.97, 46.23], [-0.27, 7.17, 46.09], [0.69, 6.11, 45.58], [3.91, 5.21, 44.7], [2.47, 3.1, 44.71], [6.36, 4.92, 44.54], [-0.03, 4.95, 44.82], [1.61, 6.81, 44.52], [3.36, 4.04, 43.88], [-1.39, 7.43, 43.26], [0.57, 2.86, 42.85], [2.48, 4.62, 42.73], [7.32, 4.36, 42.27], [0.37, 6.14, 42.17], [2.35, 1.62, 41.77], [6.44, 4.99, 41.15], [0.86, 4.19, 40.46], [2.35, 6.36, 40.44], [3.36, 4.03, 40.36], [-0.05, 8.06, 40.27], [-1.53, 5.89, 40.28], [3.24, 7.25, 39.57], [4.38, 6.42, 38.96], [0.45, 6.1, 38.6], [-0.57, 3.71, 38.45], [4.22, 3.4, 37.98], [6.15, 5.19, 37.83], [2.22, 4.87, 37.48], [3.36, 4.04, 36.86], [0.73, 7.41, 36.17], [-0.74, 5.4, 36.16], [0.28, 3.08, 36.07], [2.78, 2.92, 35.98], [4.25, 4.93, 36.0], [0.16, 6.3, 35.29], [1.29, 5.47, 34.68], [6.23, 5.15, 34.32], [-0.7, 6.94, 34.17], [1.13, 2.44, 33.69], [3.07, 4.24, 33.55], [-0.86, 3.91, 33.19], [0.27, 3.08, 32.58], [3.56, 2.28, 31.88], [5.04, 4.45, 31.87], [0.15, 6.31, 31.78], [2.65, 6.15, 31.69], [1.17, 3.98, 31.71], [2.98, 1.17, 31.0], [4.11, 0.34, 30.37], [3.11, 4.19, 30.06], [2.12, 1.81, 29.88], [0.95, 5.69, 29.4], [-0.05, 3.28, 29.21], [-1.05, 7.15, 28.88], [0.1, 6.33, 28.27], [3.41, 5.38, 27.65], [1.83, 3.45, 27.48], [2.97, 1.18, 27.59], [-0.51, 5.21, 27.43], [1.02, 7.25, 27.46], [2.8, 4.34, 26.69], [3.9, 3.45, 26.09], [-0.2, 3.55, 25.66], [2.02, 5.14, 25.62], [7.48, 1.29, 46.68], [3.53, 7.15, 46.23], [5.64, 2.99, 46.09], [6.6, 1.93, 45.58], [0.96, 1.03, 44.7], [5.43, 7.28, 44.71], [3.41, 0.74, 44.54], [5.88, 0.77, 44.82], [7.52, 2.63, 44.52], [-2.55, 8.22, 43.88], [4.52, 3.25, 43.26], [3.53, 7.04, 42.85], [8.39, 0.44, 42.73], [4.36, 0.18, 42.27], [6.28, 1.96, 42.17], [5.31, 5.81, 41.77], [3.49, 0.81, 41.15], [6.77, 0.01, 40.46], [-0.61, 2.18, 40.44], [-2.55, 8.21, 40.36], [5.86, 3.88, 40.27], [4.38, 1.71, 40.28], [0.29, 3.07, 39.57], [1.42, 2.24, 38.96], [6.36, 1.92, 38.6], [2.38, 7.89, 38.45], [-1.69, 7.58, 37.98], [3.2, 1.01, 37.83], [8.14, 0.69, 37.48], [-2.56, 8.22, 36.86], [6.65, 3.23, 36.17], [5.17, 1.22, 36.16], [3.23, 7.26, 36.07], [5.73, 7.1, 35.98], [1.3, 0.75, 36.0], [6.07, 2.12, 35.29], [7.2, 1.29, 34.68], [3.27, 0.96, 34.32], [5.21, 2.76, 34.17], [4.09, 6.62, 33.69], [0.11, 0.06, 33.55], [2.09, 8.09, 33.19], [3.23, 7.26, 32.58], [6.52, 6.46, 31.88], [2.09, 0.27, 31.87], [6.06, 2.13, 31.78], [-0.31, 1.97, 31.69], [4.12, 8.16, 31.71], [5.92, 5.36, 31.0], [7.02, 4.55, 30.32], [0.18, 0.04, 30.06], [5.03, 6.02, 29.9], [6.88, 1.46, 29.4], [2.9, 7.45, 29.26], [4.87, 2.91, 28.85], [6.03, 2.1, 28.25], [0.47, 1.14, 27.71], [4.97, 7.51, 27.16], [5.9, 5.25, 27.72], [5.48, 0.96, 27.39], [6.94, 3.04, 27.46], [-0.02, 0.24, 26.58], [-1.78, 7.98, 25.84], [2.85, 7.46, 25.78], [8.01, 1.12, 25.61]], "relaxed_positions_A": [[0.83, 4.13, 7.08], [4.18, 0.21, 7.31], [3.72, 2.29, 7.16], [6.44, 5.72, 7.3], [1.49, 2.15, 7.48], [4.46, 6.32, 7.52], [2.37, 6.75, 7.32], [8.2, 1.87, 7.67], [-1.2, 4.03, 7.66], [2.19, 0.01, 7.7], [1.67, 5.17, 8.75], [5.08, 7.59, 9.03], [5.08, 0.77, 9.09], [3.91, 5.05, 9.06], [4.25, 2.89, 9.17], [-1.66, 7.02, 9.08], [6.37, 3.28, 9.33], [2.0, 3.0, 9.36], [-0.44, 5.22, 9.32], [7.23, 1.23, 9.43], [-0.72, 8.26, 10.68], [4.23, 6.41, 10.81], [1.97, 6.21, 10.76], [-0.43, 2.23, 10.95], [-1.47, 4.19, 11.03], [1.47, 8.36, 11.04], [6.36, 6.13, 11.1], [3.94, 2.16, 11.26], [1.69, 1.96, 11.25], [6.63, 0.07, 11.37], [-1.28, 7.18, 12.61], [6.36, 3.13, 12.69], [3.93, 5.41, 12.7], [-0.45, 5.08, 12.77], [1.67, 5.5, 12.85], [7.59, 1.32, 12.85], [1.98, 3.36, 12.93], [0.83, 7.59, 13.01], [0.83, 0.77, 13.02], [4.24, 3.27, 13.09], [3.79, 8.36, 14.34], [7.19, 4.32, 14.42], [-2.25, 6.5, 14.43], [3.66, 1.77, 14.58], [4.43, 6.27, 14.66], [1.48, 2.09, 14.66], [-0.7, 2.41, 14.75], [2.25, 6.04, 14.9], [1.67, 8.22, 14.9], [5.08, 4.18, 14.98], [7.59, 0.91, 16.23], [2.12, 3.41, 16.31], [-0.83, 4.95, 16.32], [0.97, 0.82, 16.39], [-1.67, 7.04, 16.47], [4.24, 2.86, 16.47], [0.45, 7.46, 16.55], [4.94, 7.13, 16.63], [5.46, 1.05, 16.64], [1.28, 5.36, 16.71], [5.21, 4.09, 17.96], [1.28, 2.23, 18.04], [7.9, 2.05, 18.05], [2.51, 6.41, 18.2], [4.43, 0.0, 18.28], [-1.48, 4.18, 18.28], [3.4, 1.95, 18.37], [-1.98, 6.31, 18.52], [4.63, 6.13, 18.52], [0.7, 4.27, 18.6], [4.62, 2.99, 19.88], [0.44, 7.33, 19.95], [0.99, 1.19, 19.92], [5.46, 0.89, 20.05], [7.59, 1.31, 20.04], [1.68, 5.51, 20.07], [4.94, 7.54, 20.15], [6.74, 3.42, 20.25], [3.76, 4.94, 20.21], [-1.69, 7.45, 20.32], [0.84, 4.15, 21.54], [4.21, 0.11, 21.72], [3.68, 2.26, 21.72], [6.6, 5.96, 21.84], [1.5, 2.07, 21.91], [4.41, 6.22, 21.92], [2.25, 6.6, 21.98], [8.19, 1.86, 22.03], [-1.3, 4.06, 22.16], [-0.87, 8.33, 22.3], [1.72, 4.96, 23.33], [5.0, 7.51, 23.57], [5.04, 0.65, 23.73], [3.86, 4.79, 23.31], [4.22, 2.85, 23.82], [-1.74, 7.04, 23.67], [6.44, 3.15, 23.76], [1.84, 2.86, 23.87], [-0.4, 5.36, 23.84], [7.1, 1.11, 23.61], [1.57, 5.46, 46.59], [0.58, 2.96, 46.14], [-0.27, 7.16, 46.0], [0.69, 6.1, 45.49], [3.92, 5.2, 44.61], [2.48, 3.09, 44.62], [6.36, 4.91, 44.45], [-0.03, 4.94, 44.73], [1.61, 6.8, 44.43], [3.36, 4.03, 43.79], [-1.39, 7.41, 43.17], [0.57, 2.85, 42.76], [2.48, 4.61, 42.65], [7.32, 4.35, 42.18], [0.37, 6.13, 42.08], [2.35, 1.61, 41.68], [6.44, 4.98, 41.06], [0.86, 4.18, 40.37], [2.35, 6.35, 40.36], [3.36, 4.02, 40.27], [-0.05, 8.05, 40.18], [-1.53, 5.88, 40.2], [3.24, 7.24, 39.48], [4.38, 6.41, 38.88], [0.45, 6.09, 38.52], [-0.57, 3.7, 38.37], [4.22, 3.39, 37.89], [6.15, 5.18, 37.74], [2.23, 4.86, 37.39], [3.36, 4.03, 36.78], [0.73, 7.4, 36.08], [-0.74, 5.39, 36.07], [0.28, 3.07, 35.98], [2.78, 2.91, 35.89], [4.26, 4.92, 35.91], [0.16, 6.29, 35.2], [1.29, 5.46, 34.59], [6.23, 5.13, 34.23], [-0.7, 6.93, 34.08], [1.13, 2.43, 33.61], [3.07, 4.23, 33.46], [-0.86, 3.9, 33.1], [0.27, 3.07, 32.49], [3.56, 2.27, 31.79], [5.04, 4.44, 31.78], [0.15, 6.29, 31.7], [2.65, 6.14, 31.6], [1.17, 3.97, 31.62], [2.99, 1.15, 30.91], [4.12, 0.32, 30.3], [3.11, 4.17, 29.95], [2.13, 1.79, 29.79], [0.97, 5.68, 29.32], [-0.05, 3.27, 29.11], [-1.04, 7.14, 28.8], [0.1, 6.32, 28.19], [3.42, 5.37, 27.57], [1.84, 3.44, 27.4], [2.97, 1.17, 27.47], [-0.5, 5.19, 27.36], [1.02, 7.24, 27.37], [2.8, 4.34, 26.61], [3.9, 3.44, 26.0], [-0.21, 3.56, 25.56], [2.01, 5.13, 25.55], [7.48, 1.28, 46.59], [3.53, 7.14, 46.14], [5.65, 2.98, 46.0], [6.61, 1.92, 45.49], [0.96, 1.02, 44.61], [5.43, 7.27, 44.62], [3.41, 0.73, 44.45], [5.89, 0.76, 44.73], [7.52, 2.62, 44.43], [-2.55, 8.21, 43.79], [4.52, 3.23, 43.17], [3.53, 7.03, 42.76], [8.39, 0.43, 42.65], [4.36, 0.17, 42.18], [6.28, 1.95, 42.08], [5.31, 5.79, 41.68], [3.49, 0.8, 41.06], [6.78, -0.0, 40.37], [-0.61, 2.17, 40.36], [-2.55, 8.2, 40.27], [5.86, 3.87, 40.18], [4.38, 1.69, 40.2], [0.29, 3.06, 39.48], [1.42, 2.23, 38.88], [6.36, 1.91, 38.52], [2.38, 7.88, 38.37], [-1.69, 7.57, 37.89], [3.2, 1.0, 37.74], [8.14, 0.68, 37.39], [-2.55, 8.21, 36.78], [6.65, 3.22, 36.08], [5.17, 1.21, 36.07], [3.23, 7.25, 35.98], [5.73, 7.09, 35.89], [1.3, 0.74, 35.91], [6.07, 2.11, 35.2], [7.2, 1.28, 34.59], [3.27, 0.95, 34.23], [5.21, 2.75, 34.08], [4.09, 6.61, 33.61], [0.11, 0.05, 33.46], [2.1, 8.08, 33.1], [3.23, 7.25, 32.49], [6.52, 6.45, 31.79], [2.09, 0.26, 31.78], [6.06, 2.11, 31.7], [-0.31, 1.96, 31.6], [4.13, 8.15, 31.62], [5.92, 5.35, 30.91], [7.03, 4.53, 30.25], [0.19, 0.03, 29.96], [5.04, 6.0, 29.81], [6.89, 1.45, 29.32], [2.91, 7.44, 29.15], [4.87, 2.9, 28.79], [6.04, 2.09, 28.18], [0.47, 1.14, 27.63], [4.96, 7.51, 27.1], [5.9, 5.24, 27.61], [5.48, 0.95, 27.32], [6.95, 3.03, 27.39], [-0.04, 0.24, 26.5], [-1.8, 7.97, 25.75], [2.86, 7.46, 25.67], [7.99, 1.11, 25.54]], "largest_force_eV_per_A": 0.024}, "notes_on_the_results": {"known_limit": "Where our DFT code holds a lanthanide's 4f shell in the core, it uses pslibrary's PAW files with an added f projector. That projector was set by agreement with VASP, so a repeat in VASP isn't wholly independent. Our DFT code often warns that a k-mesh, which is shifted off Γ, lacks the crystal's symmetry. For 107 bulk crystals with that warning, the HSE06 gaps were within 0.1 eV of VASP's. Its effect on the slabs is untested. "}, "run_times": ["structure search with the learned potential PET-MAD and D3 (230 atoms): 1,274 s on 16 vCPUs (AMD EPYC).", "r²SCAN+rVV10 potentials and edges of a bulk crystal in our DFT code (40 atoms): 13 s on 16 vCPUs (AMD EPYC).", "HSE06 band edges of a bulk crystal in our DFT code (40 atoms): 102 s on 60 vCPUs (AMD EPYC).", "r²SCAN+rVV10 potentials and edges of a bulk crystal in our DFT code (13 atoms): 6 s on 16 vCPUs (AMD EPYC).", "HSE06 band edges of a bulk crystal in our DFT code (13 atoms): 11 s on 16 vCPUs (AMD EPYC).", "r²SCAN+rVV10 relaxation of a slab in our DFT code, 6 runs (100 to 230 atoms): 165 to 6,634 s each on 16 vCPUs (AMD EPYC, Intel Xeon).", "r²SCAN+rVV10 single point of a slab in our DFT code, 2 runs (230 atoms): 456 to 1,836 s each on 60 vCPUs (AMD EPYC, Intel Xeon).", "r²SCAN+rVV10 single point of a slab in our DFT code, 2 runs (100 atoms): 294 to 389 s each on 16 vCPUs (AMD EPYC, Intel Xeon).", "r²SCAN+rVV10 relaxation of a slab in our DFT code (130 atoms): 106 s on 16 vCPUs (Intel Xeon).", "r²SCAN+rVV10 single point of a slab in our DFT code (130 atoms): 307 s on 16 vCPUs (Intel Xeon)."]}